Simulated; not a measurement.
{"film": "amorphous In–Ga–Zn oxide (In:Ga:Zn = 1:2:1)", "defect": "one H in an oxygen vacancy", "series": "Single H atoms in oxygen vacancies in amorphous In–Ga–Zn oxide (In:Ga:Zn = 1:2:1), from site to site", "method": "Plane-wave PAW DFT in our DFT code, at the one k-point (¼, ¼, ¼) and at the film's own fixed lattice. r²SCAN found the structures, with the middle of a smooth cutoff at 330 eV in the searches and then at 540 eV. HSE06, DD-PBE0 and HISS are single points at those structures, at 510 eV. DD-PBE0 has 1/ε∞ = 0.287 of exact exchange, by the film's calculated ε∞, and HISS is a double range-separated hybrid. An even number of electrons was relaxed without spin, and then tested for a lower magnetic state in r²SCAN, but in the hybrids only at saddles with a narrow gap. \"HSE06, relaxed\" is no single point, but has each structure converged again in HSE06. At each charge DFT relaxed starting structures about the site, and for a full shell that stayed there a learned potential proposed more. The lowest form at the site was taken, which needn't be the lowest in the cell. Where hops were searched, it then settled, step by step, into any lower minimum that it reaches with its electrons kept, either over less than 0.2 eV or, if that minimum is no hop away, by a way no higher than its lowest hop. Values are for the settled form unless they say otherwise. Only forms with the H on metal were searched, and a hydroxyl beside trapped electrons may lie lower. Further electrons count as the defect's if a metal within 4.2 Å of the H has a good share of them, so their trap may be a new bond beside it. Some starts at −1 moved metals or an O by 1 to 3 Å to make room for one, and how fast such a form arises is unknown. The learned potential followed up only the first round of those starts, and only where that gave a new or lower form. A hop moves an O or H by over 1.5 Å to another site, or changes what an H is bonded to. It keeps any trapped electrons at every minimum and saddle on its way, and in r²SCAN has a barrier back of at least 0.15 eV. Its barrier is r²SCAN's highest saddle over the start, with no zero-point energy or correction for images. Where it has several, those within 0.1 eV of that one were tested too, and some lower ones, as where its prefactor is large. Its rate adds the waiting time over any of them that lengthens the wait by a quarter or more in some method. An untested one may still be the slowest. A rate is along that one way, and counts no time in any minimum but the start. A hop's end may fall further. A single hop may be undone, so these aren't the activation energies of diffusion. Climbing-image nudged elastic bands (NEBs) ran towards the likeliest neighbouring minima. A saddle was sought at each hump, and any that converged was relaxed down both sides, until saddles, or NEBs with no hump, joined the two ends, or a few rounds had run. The lowest hops found are given, with each sort of end in turn. Rates are from harmonic transition-state theory with quantum modes and no thermal expansion, times Skodje and Truhlar's tunnelling factor for a parabolic barrier. A prefactor is one saddle's rate divided by exp(−barrier/kT), so it includes the zero-point energy, which the barrier leaves out. Every method's rate has r²SCAN's prefactor, in which any other mode within 15 cm⁻¹ of zero counts as 15. The modes are the whole cell's, at the lower cutoff. Structures and charges are r²SCAN's. In, Ga and Zn count as bonded to O within 2.65, 2.35 and 2.5 Å, and to H within 2.45, 2.2 and 2.25. A bond to O is broken or made if it passes that by 0.15 Å on both sides. Coordinates are in Å from the O, the vacant site, the H or the middle of two H.", "film's_making": "The film is modelled by 8 cubic, periodic and stoichiometric cells of 171 atoms, with no surface and no hydrogen of their own. A learned potential cooled each from a melt, at 10 K/ps from 1,900 to 700 K, at no pressure. r²SCAN relaxed the cells to zero pressure, though a cube keeps a shear stress of about 1 GPa, and aged them: it put a vacancy (neutral, and +2) or a proton at each O, or a hydride beside each metal atom, relaxed, undid that and relaxed again, and kept any form that was over 0.04 eV lower with no O–O or metal–metal bond. A wider search can still find lower ones. A sputtered or ALD film isn't made so, and its structure may differ.", "known_errors": "At 34 sites r²SCAN's search was repeated with twice the effort and another seed. Of their 50 lowest barriers, 37 stayed within 0.05 eV. The rest moved by a median of 24%, and three several-fold, mostly as the defect began in another form. At the full cutoff and with opposite finite differences, 12 hops' r²SCAN prefactors moved by 0.08 of a decade (root mean square; 20%), but the harmonic approximation itself wasn't tested. Converged again in cells eight times as large, in r²SCAN at the lower cutoff, 61 barriers moved by 0.10 eV (root mean square; 12% of their mean), and most where the defect rearranges the film widely. Nine more had saddles whose filled level lay over r²SCAN's conduction edge or within 0.3 eV of it, and at least four of those ionised. Even with their electrons kept at the defect, the nine fell by 25% on average (17% in HSE06 at those structures), and two by over 75%. At the same structures, 31 r²SCAN barriers differed in VASP by 0.05 eV (root mean square; 6%). Against the RPA at the same structures, 36 barriers of defects with H were on average 12% lower in r²SCAN, and 7 to 8% in HSE06 and DD-PBE0, while HISS's scattered by 12%. For 24 of bare vacancies, the root mean square difference was 5% in HSE06 and DD-PBE0, 10% in r²SCAN and 14% in HISS.", "lab_check": "We found no measured barrier or rate that is known to be this defect's, so these values are unchecked. Models of films' anneals and transistors' drift that were built on like calculations have missed their tests against measurements.", "cell": {"atoms": "In18 Ga36 Zn18 O99", "side_Å": 12.97, "film's_density_g/cm³": 5.66}, "site": "cell 4, site 139 (Ga3), an O that was chosen at random, apart from its cell's others", "charges": [{"charge": "+1", "start": {"vacant_O_site_in_the_perfect_film": {"its_metals_(and_how_many_O_each_has)": "Ga at 1.82 Å (4 O), Ga at 1.85 Å (4 O), Ga at 2.09 Å (5 O)", "Bader_charge_e": -1.32, "electron's_potential_energy_over_the_mean_at_O_eV": -0.16}, "hydrogen_is": "H on metal", "hydrogen": [{"nearest_O_Å": 2.72, "its_metals": "Ga at 1.55 Å (3 O)", "Bader_charge_e": -0.38}]}, "search": "48 relaxations at neighbouring places, 38 NEBs and 41 saddles", "hops": [{"hop": "from H on metal to a hydroxyl", "saddles_on_the_way": 2, "H_moves_Å": [2.56], "film's_change": {"furthest_move": "Ga by 1.84 Å", "move_over_0.5_Å": "1 Ga and 2 O", "bonds_broken": "3 Ga–O", "bonds_made": "1 In–O and 1 Ga–O"}, "saddle": {"its_unstable_mode_moves_most": "H", "hydrogen": [{"nearest_O_Å": 1.48, "its_metals": "Ga at 1.78 Å (3 O), Ga at 1.85 Å (3 O)", "Bader_charge_e": -0.14}], "atoms_within_3.5_Å_of_the_moving_H_xyz": "H 0.00 0.00 0.00; O -1.20 0.13 -0.86; Ga -0.09 -1.25 1.27; Ga 1.49 0.99 0.48; O 0.81 2.25 -0.79; Ga -0.49 -0.34 -2.45; O -1.97 -0.94 1.56; Zn -2.75 0.38 0.12; O 1.31 0.02 -2.46; O -0.43 0.56 2.82; O -0.51 -2.98 0.42; O 1.59 2.24 1.81; O 1.08 -1.74 2.60; O 3.27 0.46 0.35; Ga 1.58 1.88 -2.44", "imaginary_wavenumber_cm⁻¹": 1090}, "end": {"hydrogen_is": "a hydroxyl", "hydrogen": [{"nearest_O_Å": 0.998, "next_O_Å": 1.64, "between_those_O_Å": 2.62, "nearest_O's_metals": "Ga at 1.90 Å (4 O), Zn at 1.94 Å (4 O)", "Bader_charge_e": 0.62}], "trapped_electrons": {"in_a_bond_whose_level_is_mixed_with_r²SCAN's_highest_valence_state,_or_lies_under_it": "Ga with 3 O (and gains 0.63 e), Ga with 3 O (and gains 0.59 e)", "closest_of_those_metals": "Ga–Ga at 2.52 Å, against 3.19 in the perfect film"}}, "end_over_the_start_eV": {"r²SCAN": -0.41, "HSE06": -0.54, "DD-PBE0": -0.51, "HISS": -0.44, "HSE06, relaxed": -0.53}, "barrier_eV": {"r²SCAN": 0.91, "HSE06": 0.87, "DD-PBE0": 0.9, "HISS": 0.97, "HSE06, relaxed": 0.88}, "barrier's_range_across_methods": {"eV": 0.1, "percent_of_their_mean": 11}, "zero-point_change_eV": -0.04, "rates": {"100 °C": {"prefactor_THz": 51.0, "log10_of_the_rate_per_second": {"r²SCAN": 1.4, "HSE06": 2.0, "DD-PBE0": 1.5, "HISS": 0.6, "HSE06, relaxed": 1.9}, "range_in_decades": 1.4, "H's_rate_over_D's": 2.8}, "250 °C": {"prefactor_THz": 26.0, "log10_of_the_rate_per_second": {"r²SCAN": 4.7, "HSE06": 5.0, "DD-PBE0": 4.7, "HISS": 4.1, "HSE06, relaxed": 5.0}, "range_in_decades": 1.0, "H's_rate_over_D's": 2.0}, "400 °C": {"prefactor_THz": 20.0, "log10_of_the_rate_per_second": {"r²SCAN": 6.5, "HSE06": 6.8, "DD-PBE0": 6.5, "HISS": 6.0, "HSE06, relaxed": 6.7}, "range_in_decades": 0.8, "H's_rate_over_D's": 1.7}}}, {"hop": "from H on metal to a hydroxyl", "saddles_on_the_way": 2, "H_moves_Å": [2.59], "film's_change": {"furthest_move": "Ga by 1.77 Å", "move_over_0.5_Å": "2 Ga, 3 O and 1 In", "bonds_broken": "3 Ga–O", "bonds_made": "1 In–O and 2 Ga–O"}, "saddle": {"its_unstable_mode_moves_most": "H", "hydrogen": [{"nearest_O_Å": 1.488, "its_metals": "Ga at 1.78 Å (3 O), Ga at 1.79 Å (3 O)", "Bader_charge_e": -0.14}], "atoms_within_3.5_Å_of_the_moving_H_xyz": "H 0.00 0.00 0.00; O -0.60 0.39 1.31; Ga -0.19 -1.75 -0.28; Ga 1.32 0.71 -0.97; O -2.07 -1.22 -0.01; O 1.47 1.99 0.34; O 0.85 -2.09 1.19; Ga -0.10 2.23 1.28; Zn 0.62 -0.60 2.54; Ga -2.40 -0.28 1.65; O 0.57 1.91 -2.22; O -1.31 2.89 -0.03; Zn -2.95 0.08 -1.34; O 3.08 0.14 -1.11; O -1.93 0.29 -2.87", "imaginary_wavenumber_cm⁻¹": 1125}, "end": {"hydrogen_is": "a hydroxyl", "hydrogen": [{"nearest_O_Å": 0.967, "next_O_Å": 2.11, "between_those_O_Å": 2.57, "nearest_O's_metals": "Ga at 2.04 Å (5 O), Zn at 2.05 Å (4 O), Ga at 2.06 Å (5 O)", "Bader_charge_e": 0.53}], "trapped_electrons": {"in_a_bond_whose_level_is_mixed_with_r²SCAN's_highest_valence_state,_or_lies_under_it": "Ga with 3 O (and gains 0.71 e), Ga with 3 O (and gains 0.53 e)", "closest_of_those_metals": "Ga–Ga at 2.61 Å, against 3.19 in the perfect film"}}, "end_over_the_start_eV": {"r²SCAN": -0.04, "HSE06": -0.15, "DD-PBE0": -0.12, "HISS": 0.0, "HSE06, relaxed": -0.15}, "barrier_eV": {"r²SCAN": 1.21, "HSE06": 1.21, "DD-PBE0": 1.26, "HISS": 1.41, "HSE06, relaxed": 1.21}, "barrier's_range_across_methods": {"eV": 0.2, "percent_of_their_mean": 16}, "zero-point_change_eV": -0.05, "rates": {"100 °C": {"prefactor_THz": 66.0, "log10_of_the_rate_per_second": {"r²SCAN": -2.5, "HSE06": -2.5, "DD-PBE0": -3.2, "HISS": -5.2, "HSE06, relaxed": -2.6}, "range_in_decades": 2.7, "H's_rate_over_D's": 2.8}, "250 °C": {"prefactor_THz": 30.0, "log10_of_the_rate_per_second": {"r²SCAN": 1.8, "HSE06": 1.9, "DD-PBE0": 1.3, "HISS": -0.1, "HSE06, relaxed": 1.8}, "range_in_decades": 1.9, "H's_rate_over_D's": 1.9}, "400 °C": {"prefactor_THz": 22.0, "log10_of_the_rate_per_second": {"r²SCAN": 4.3, "HSE06": 4.3, "DD-PBE0": 3.9, "HISS": 2.8, "HSE06, relaxed": 4.3}, "range_in_decades": 1.5, "H's_rate_over_D's": 1.7}}}, {"hop": "H moves among the metals", "saddles_on_the_way": 3, "at_the_highest": "a rearrangement on the way", "H_moves_Å": [2.98], "film's_change": {"furthest_move": "O by 1.43 Å", "move_over_0.5_Å": "2 O and 1 Ga", "bonds_broken": "1 Zn–O", "bonds_made": "2 In–O and 1 Ga–O"}, "saddle": {"its_unstable_mode_moves_most": "H", "hydrogen": [{"nearest_O_Å": 2.599, "its_metals": "Zn at 1.56 Å (2 O)", "Bader_charge_e": -0.38}], "atoms_within_3.5_Å_of_the_moving_H_xyz": "H 0.00 0.00 0.00; Zn 1.05 -0.14 1.14; O 1.17 2.32 0.13; Ga 1.98 1.30 -1.13; O 1.55 -0.05 -2.33; O 2.59 -1.28 0.40; Ga -0.46 3.02 -0.48; Zn -0.32 -0.62 -3.04; O -1.85 -1.17 2.27; O 0.98 -0.78 2.95; O 0.32 -3.08 1.40; O -1.74 0.64 -2.92; Zn 2.55 -1.66 -1.67", "imaginary_wavenumber_cm⁻¹": 90}, "end": {"hydrogen_is": "H on metal", "hydrogen": [{"nearest_O_Å": 2.477, "its_metals": "Zn at 1.58 Å (3 O), Ga at 1.91 Å (4 O)", "Bader_charge_e": -0.41}]}, "end_over_the_start_eV": {"r²SCAN": 1.12, "HSE06": 1.13, "DD-PBE0": 1.1, "HISS": 1.09, "HSE06, relaxed": 1.14}, "barrier_eV": {"r²SCAN": 1.33, "HSE06": 1.36, "DD-PBE0": 1.35, "HISS": 1.4, "HSE06, relaxed": 1.37}, "barrier's_range_across_methods": {"eV": 0.07, "percent_of_their_mean": 5}, "zero-point_change_eV": -0.01, "rates": {"100 °C": {"prefactor_THz": 10.0, "log10_of_the_rate_per_second": {"r²SCAN": -4.9, "HSE06": -5.3, "DD-PBE0": -5.3, "HISS": -5.8, "HSE06, relaxed": -5.4}, "range_in_decades": 0.9, "H's_rate_over_D's": 1.2}, "250 °C": {"prefactor_THz": 10.0, "log10_of_the_rate_per_second": {"r²SCAN": 0.2, "HSE06": -0.1, "DD-PBE0": 0.0, "HISS": -0.4, "HSE06, relaxed": -0.1}, "range_in_decades": 0.6, "H's_rate_over_D's": 1.1}, "400 °C": {"prefactor_THz": 10.0, "log10_of_the_rate_per_second": {"r²SCAN": 3.0, "HSE06": 2.8, "DD-PBE0": 2.9, "HISS": 2.5, "HSE06, relaxed": 2.8}, "range_in_decades": 0.5, "H's_rate_over_D's": 1.1}}}]}], "note_on_the_runs": "A run of rough relaxations has up to four, with the time of all and the steps of the longest.", "run_times": ["rough r²SCAN relaxations of a search, in our DFT code, 16 runs (171 atoms): 280 to 529 s each on 8 vCPUs (AMD EPYC, Intel Xeon).", "rough r²SCAN bands, with their saddles and descents, in our DFT code, 38 runs (171 atoms): 88 to 2,256 s each on 8 vCPUs (AMD EPYC, Intel Xeon).", "r²SCAN saddle search and single point, in our DFT code, 3 runs (171 atoms): 292 to 305 s each on 8 vCPUs (AMD EPYC, Intel Xeon).", "single points in HSE06, DD-PBE0, HISS, with the search for lower states, in our DFT code, 4 runs (171 atoms): 44 to 61 s each on one H200.", "HSE06 saddle search and single point, in our DFT code, 2 runs (171 atoms): 35 to 36 s each on one H200.", "r²SCAN relaxation and single point, in our DFT code, 3 runs (171 atoms): 261 to 292 s each on 8 vCPUs (AMD EPYC, Intel Xeon).", "HSE06 relaxation and single point, in our DFT code, 2 runs (171 atoms): 28 to 36 s each on one H200.", "the whole cell's rough r²SCAN force constants, by finite differences, in our DFT code, 3 runs (171 atoms): 170 to 202 s each on one H200.", "single points in HSE06, DD-PBE0, HISS, with the search for lower states, in our DFT code, 2 runs (171 atoms): 51 to 76 s each on one H100.", "HSE06 saddle search and single point, in our DFT code (171 atoms): 52 s on one H100.", "HSE06 relaxation and single point, in our DFT code (171 atoms): 32 s on one H100.", "the whole cell's rough r²SCAN force constants, by finite differences, in our DFT code (171 atoms): 243 s on one H100."]}